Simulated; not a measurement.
{"series": "Interstitials diffusing along the Σ5 (310)[001] symmetric tilt boundary of NiSi2 (fluorite)", "what_changes": "the moving element", "about": "These values are gathered from the members' own records, and the series may have further members that aren't given here. A pair of members is compared in the methods that have both. The methods disagree on it if two put it in opposite orders, each by more than any stated margin, and it's otherwise too close to tell if one is within that margin. Signs are counted likewise. A percentage is null where the mean size is within the margin. Agreement between methods doesn't show that they're right.", "quantities": [{"quantity": "migration barrier in the easiest direction, in eV", "methods_and_checks": ["r²SCAN forms and saddles in the DFT code, from a learned potential's search, with the other methods as single points on those structures, scaled to their own lattices. They're at 0 K, with one defect in a small periodic cell. Each migration barrier counts from the lowest state in its own cell, so a boundary that binds the mover can have a higher one than the crystal and still carry more. A migration barrier leaves out the cost of forming the defect. Antisites weren't sought beside a guest, while one of the host's own defects stands for any small group that was found with that atom less or more. Too few measurements could be compared to pass or fail our migration barriers in conducting compounds. The mean error of r²SCAN was 1.56 eV for 3 loosely measured activation energies of guests in films of TiN (205% of their size, with all of ours too high). Such measurements disagree widely, and a film may have open gaps between its grains. "], "members": [{"member": "H as an interstitial", "r²SCAN": 0.71, "PBEsol": 0.67, "RPBE": 0.59}, {"member": "B as an interstitial", "r²SCAN": 1.9, "PBEsol": 1.61, "RPBE": 1.62}, {"member": "C as an interstitial", "note": "For C as an interstitial, at the boundary: its route along [001] passes a form with an atom on another element's site, and such routes weren't sought systematically.", "r²SCAN": 1.84, "PBEsol": 1.76, "RPBE": 1.57}, {"member": "N as an interstitial", "r²SCAN": 1.73, "PBEsol": 1.4, "RPBE": 1.52}, {"member": "O as an interstitial", "r²SCAN": 1.59, "PBEsol": 1.22, "RPBE": 1.33}, {"member": "F as an interstitial", "r²SCAN": 2.01, "PBEsol": 1.82, "RPBE": 1.79}, {"member": "the Si interstitial", "note": "At the boundary its lowest form is Si on Ni and what that has displaced, which in r²SCAN is 0.69 eV under the lowest listed one with no antisite. In the perfect crystal its lowest form is Si on Ni and what that has displaced, which in r²SCAN is 0.61 eV under the lowest listed one with no antisite. For the Si interstitial, at the boundary: its lowest form has an atom on another element's site, and might come apart.", "r²SCAN": 1.19, "PBEsol": 0.91, "RPBE": 1.0}, {"member": "the Ni interstitial", "note": "At the boundary its lowest form is Ni on Si and what that has displaced, which in r²SCAN is 0.21 eV under the lowest listed one with no antisite. For the Ni interstitial, at the boundary: its lowest form has an atom on another element's site, and might come apart. For the Ni interstitial, at the boundary: its route along [001] passes a form with an atom on another element's site, and such routes weren't sought systematically.", "r²SCAN": 1.34, "PBEsol": 1.25, "RPBE": 1.2}], "agreement": {"margin": 0.05, "all methods": {"on_each_member's_sign": {"agree": 8, "disagree": 0}, "on_each_pair's_order": {"agree": 25, "disagree": 1, "too_close_to_tell": 2}}, "PBEsol against r²SCAN": {"on_each_member's_sign": {"agree": 8, "disagree": 0}, "on_each_pair's_order": {"agree": 26, "disagree": 1, "too_close_to_tell": 1}, "mean_difference": -0.209, "mean_absolute_difference_as_percent_of_the_mean_size": 13.6, "mean_absolute_difference_in_changes_between_members_as_percent_of_their_mean_size": 29.7}, "RPBE against r²SCAN": {"on_each_member's_sign": {"agree": 8, "disagree": 0}, "on_each_pair's_order": {"agree": 26, "disagree": 0, "too_close_to_tell": 2}, "mean_difference": -0.211, "mean_absolute_difference_as_percent_of_the_mean_size": 13.7, "mean_absolute_difference_in_changes_between_members_as_percent_of_their_mean_size": 13.9}}}, {"quantity": "segregation energy of the lowest state, in eV (negative where it's bound)", "methods_and_checks": ["r²SCAN forms and saddles in the DFT code, from a learned potential's search, with the other methods as single points on those structures, scaled to their own lattices. They're at 0 K, with one defect in a small periodic cell. Each migration barrier counts from the lowest state in its own cell, so a boundary that binds the mover can have a higher one than the crystal and still carry more. A migration barrier leaves out the cost of forming the defect. Antisites weren't sought beside a guest, while one of the host's own defects stands for any small group that was found with that atom less or more. Too few measurements could be compared to pass or fail our migration barriers in conducting compounds. The mean error of r²SCAN was 1.56 eV for 3 loosely measured activation energies of guests in films of TiN (205% of their size, with all of ours too high). Such measurements disagree widely, and a film may have open gaps between its grains. "], "members": [{"member": "H as an interstitial", "r²SCAN": -1.25, "PBEsol": -1.05, "RPBE": -1.08}, {"member": "B as an interstitial", "note": "For B as an interstitial, in the perfect crystal: its lowest form also has Ni of the clean cell over 0.7 Å from any site, as when the guest pushes an atom aside or takes its place. Its routes don't pass that form, so its barriers assume equilibrium between the forms, and leaving it may take more.", "r²SCAN": -3.37, "PBEsol": -3.11, "RPBE": -2.79}, {"member": "C as an interstitial", "note": "For C as an interstitial, at the boundary: its route along [001] passes a form with an atom on another element's site, and such routes weren't sought systematically.", "r²SCAN": -2.33, "PBEsol": -2.19, "RPBE": -2.02}, {"member": "N as an interstitial", "r²SCAN": -1.96, "PBEsol": -1.76, "RPBE": -1.78}, {"member": "O as an interstitial", "r²SCAN": -1.72, "PBEsol": -1.59, "RPBE": -1.54}, {"member": "F as an interstitial", "r²SCAN": -2.4, "PBEsol": -2.07, "RPBE": -2.13}, {"member": "the Si interstitial", "note": "At the boundary its lowest form is Si on Ni and what that has displaced, which in r²SCAN is 0.69 eV under the lowest listed one with no antisite. In the perfect crystal its lowest form is Si on Ni and what that has displaced, which in r²SCAN is 0.61 eV under the lowest listed one with no antisite. For the Si interstitial, at the boundary: its lowest form has an atom on another element's site, and might come apart. For the Si interstitial, in the perfect crystal: its lowest form has an atom on another element's site, and might come apart.", "r²SCAN": -3.39, "PBEsol": -3.06, "RPBE": -2.87}, {"member": "the Ni interstitial", "note": "At the boundary its lowest form is Ni on Si and what that has displaced, which in r²SCAN is 0.21 eV under the lowest listed one with no antisite. For the Ni interstitial, at the boundary: its lowest form has an atom on another element's site, and might come apart. For the Ni interstitial, at the boundary: its route along [001] passes a form with an atom on another element's site, and such routes weren't sought systematically. For the Ni interstitial, in the perfect crystal: its route in any direction passes a form with an atom on another element's site, and such routes weren't sought systematically.", "r²SCAN": -1.74, "PBEsol": -1.56, "RPBE": -1.54}], "agreement": {"margin": 0.05, "all methods": {"on_each_member's_sign": {"agree": 8, "disagree": 0}, "on_each_pair's_order": {"agree": 25, "disagree": 1, "too_close_to_tell": 2}}, "PBEsol against r²SCAN": {"on_each_member's_sign": {"agree": 8, "disagree": 0}, "on_each_pair's_order": {"agree": 25, "disagree": 1, "too_close_to_tell": 2}, "mean_difference": 0.221, "mean_absolute_difference_as_percent_of_the_mean_size": 9.7, "mean_absolute_difference_in_changes_between_members_as_percent_of_their_mean_size": 10.1}, "RPBE against r²SCAN": {"on_each_member's_sign": {"agree": 8, "disagree": 0}, "on_each_pair's_order": {"agree": 26, "disagree": 0, "too_close_to_tell": 2}, "mean_difference": 0.301, "mean_absolute_difference_as_percent_of_the_mean_size": 13.3, "mean_absolute_difference_in_changes_between_members_as_percent_of_their_mean_size": 19.7}}}, {"quantity": "migration barrier in the easiest direction less the perfect crystal's, in eV", "methods_and_checks": ["r²SCAN forms and saddles in the DFT code, from a learned potential's search, with the other methods as single points on those structures, scaled to their own lattices. They're at 0 K, with one defect in a small periodic cell. Each migration barrier counts from the lowest state in its own cell, so a boundary that binds the mover can have a higher one than the crystal and still carry more. A migration barrier leaves out the cost of forming the defect. Antisites weren't sought beside a guest, while one of the host's own defects stands for any small group that was found with that atom less or more. Too few measurements could be compared to pass or fail our migration barriers in conducting compounds. The mean error of r²SCAN was 1.56 eV for 3 loosely measured activation energies of guests in films of TiN (205% of their size, with all of ours too high). Such measurements disagree widely, and a film may have open gaps between its grains. "], "members": [{"member": "H as an interstitial", "r²SCAN": 0.44, "PBEsol": 0.26, "RPBE": 0.41}, {"member": "B as an interstitial", "note": "For B as an interstitial, in the perfect crystal: its lowest form also has Ni of the clean cell over 0.7 Å from any site, as when the guest pushes an atom aside or takes its place. Its routes don't pass that form, so its barriers assume equilibrium between the forms, and leaving it may take more.", "r²SCAN": 1.74, "PBEsol": 1.46, "RPBE": 1.44}, {"member": "C as an interstitial", "note": "For C as an interstitial, at the boundary: its route along [001] passes a form with an atom on another element's site, and such routes weren't sought systematically.", "r²SCAN": 1.27, "PBEsol": 1.26, "RPBE": 1.12}, {"member": "N as an interstitial", "r²SCAN": 1.32, "PBEsol": 1.05, "RPBE": 1.2}, {"member": "O as an interstitial", "r²SCAN": 0.63, "PBEsol": 0.48, "RPBE": 0.5}, {"member": "F as an interstitial", "r²SCAN": 1.03, "PBEsol": 0.66, "RPBE": 0.88}, {"member": "the Si interstitial", "note": "At the boundary its lowest form is Si on Ni and what that has displaced, which in r²SCAN is 0.69 eV under the lowest listed one with no antisite. In the perfect crystal its lowest form is Si on Ni and what that has displaced, which in r²SCAN is 0.61 eV under the lowest listed one with no antisite. For the Si interstitial, at the boundary: its lowest form has an atom on another element's site, and might come apart. For the Si interstitial, in the perfect crystal: its lowest form has an atom on another element's site, and might come apart.", "r²SCAN": 0.05, "PBEsol": -0.03, "RPBE": 0.12}, {"member": "the Ni interstitial", "note": "At the boundary its lowest form is Ni on Si and what that has displaced, which in r²SCAN is 0.21 eV under the lowest listed one with no antisite. For the Ni interstitial, at the boundary: its lowest form has an atom on another element's site, and might come apart. For the Ni interstitial, at the boundary: its route along [001] passes a form with an atom on another element's site, and such routes weren't sought systematically. For the Ni interstitial, in the perfect crystal: its route in any direction passes a form with an atom on another element's site, and such routes weren't sought systematically.", "r²SCAN": -0.35, "PBEsol": -0.34, "RPBE": -0.2}], "agreement": {"margin": 0.05, "all methods": {"on_each_member's_sign": {"agree": 7, "disagree": 0, "too_close_to_tell": 1}, "on_each_pair's_order": {"agree": 27, "disagree": 1}}, "PBEsol against r²SCAN": {"on_each_member's_sign": {"agree": 7, "disagree": 0, "too_close_to_tell": 1}, "on_each_pair's_order": {"agree": 27, "disagree": 0, "too_close_to_tell": 1}, "mean_difference": -0.166, "mean_absolute_difference_as_percent_of_the_mean_size": 19.8, "mean_absolute_difference_in_changes_between_members_as_percent_of_their_mean_size": 19.3}, "RPBE against r²SCAN": {"on_each_member's_sign": {"agree": 7, "disagree": 0, "too_close_to_tell": 1}, "on_each_pair's_order": {"agree": 27, "disagree": 0, "too_close_to_tell": 1}, "mean_difference": -0.0825, "mean_absolute_difference_as_percent_of_the_mean_size": 16.1, "mean_absolute_difference_in_changes_between_members_as_percent_of_their_mean_size": 19.4}}}, {"quantity": "activation energy of that mover's dilute flux in the easiest direction less the perfect crystal's, in eV (with the segregation energy counted)", "methods_and_checks": ["r²SCAN forms and saddles in the DFT code, from a learned potential's search, with the other methods as single points on those structures, scaled to their own lattices. They're at 0 K, with one defect in a small periodic cell. Each migration barrier counts from the lowest state in its own cell, so a boundary that binds the mover can have a higher one than the crystal and still carry more. A migration barrier leaves out the cost of forming the defect. Antisites weren't sought beside a guest, while one of the host's own defects stands for any small group that was found with that atom less or more. Too few measurements could be compared to pass or fail our migration barriers in conducting compounds. The mean error of r²SCAN was 1.56 eV for 3 loosely measured activation energies of guests in films of TiN (205% of their size, with all of ours too high). Such measurements disagree widely, and a film may have open gaps between its grains. "], "members": [{"member": "H as an interstitial", "r²SCAN": -0.82, "PBEsol": -0.78, "RPBE": -0.67}, {"member": "B as an interstitial", "note": "For B as an interstitial, in the perfect crystal: its lowest form also has Ni of the clean cell over 0.7 Å from any site, as when the guest pushes an atom aside or takes its place. Its routes don't pass that form, so its barriers assume equilibrium between the forms, and leaving it may take more.", "r²SCAN": -1.63, "PBEsol": -1.65, "RPBE": -1.35}, {"member": "C as an interstitial", "note": "For C as an interstitial, at the boundary: its route along [001] passes a form with an atom on another element's site, and such routes weren't sought systematically.", "r²SCAN": -1.06, "PBEsol": -0.94, "RPBE": -0.9}, {"member": "N as an interstitial", "r²SCAN": -0.65, "PBEsol": -0.72, "RPBE": -0.59}, {"member": "O as an interstitial", "r²SCAN": -1.09, "PBEsol": -1.11, "RPBE": -1.05}, {"member": "F as an interstitial", "r²SCAN": -1.36, "PBEsol": -1.41, "RPBE": -1.25}, {"member": "the Si interstitial", "note": "At the boundary its lowest form is Si on Ni and what that has displaced, which in r²SCAN is 0.69 eV under the lowest listed one with no antisite. In the perfect crystal its lowest form is Si on Ni and what that has displaced, which in r²SCAN is 0.61 eV under the lowest listed one with no antisite. For the Si interstitial, at the boundary: its lowest form has an atom on another element's site, and might come apart. For the Si interstitial, in the perfect crystal: its lowest form has an atom on another element's site, and might come apart.", "r²SCAN": -3.34, "PBEsol": -3.1, "RPBE": -2.75}, {"member": "the Ni interstitial", "note": "At the boundary its lowest form is Ni on Si and what that has displaced, which in r²SCAN is 0.21 eV under the lowest listed one with no antisite. For the Ni interstitial, at the boundary: its lowest form has an atom on another element's site, and might come apart. For the Ni interstitial, at the boundary: its route along [001] passes a form with an atom on another element's site, and such routes weren't sought systematically. For the Ni interstitial, in the perfect crystal: its route in any direction passes a form with an atom on another element's site, and such routes weren't sought systematically.", "r²SCAN": -2.1, "PBEsol": -1.9, "RPBE": -1.75}], "agreement": {"margin": 0.05, "all methods": {"on_each_member's_sign": {"agree": 8, "disagree": 0}, "on_each_pair's_order": {"agree": 27, "disagree": 0, "too_close_to_tell": 1}}, "PBEsol against r²SCAN": {"on_each_member's_sign": {"agree": 8, "disagree": 0}, "on_each_pair's_order": {"agree": 27, "disagree": 0, "too_close_to_tell": 1}, "mean_difference": 0.055, "mean_absolute_difference_as_percent_of_the_mean_size": 6.3, "mean_absolute_difference_in_changes_between_members_as_percent_of_their_mean_size": 14.3}, "RPBE against r²SCAN": {"on_each_member's_sign": {"agree": 8, "disagree": 0}, "on_each_pair's_order": {"agree": 27, "disagree": 0, "too_close_to_tell": 1}, "mean_difference": 0.217, "mean_absolute_difference_as_percent_of_the_mean_size": 14.4, "mean_absolute_difference_in_changes_between_members_as_percent_of_their_mean_size": 21.4}}}]}